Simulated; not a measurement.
{"material": "R-3m KHoS₂(0001) on Pmn2₁ Ag₃PS₄(100)", "family": "junctions of semiconductors and insulators", "design": {"substrate": "Ag3PS4", "film": "KHoS2", "fit": 1}, "method": "One abrupt interface between two stoichiometric slabs in vacuum, at 0 K, with the film strained to the substrate. Indices are on the axes of each space group's standard setting. Each crystal was relaxed beforehand in r²SCAN+rVV10 in VASP. The learned potential PET-MAD ranked its faces and endings, and with D3 chose the arrangement, and but for magnetic metals and some other magnets set the film's thinning and inner displacements and each slab's far face, which DFT holds as they are. r²SCAN+rVV10 in our DFT code (PAW, 480 eV, dipole correction) relaxed up to 6 Å on each side of the interface, and the same atoms of each slab alone, for up to three pairs of endings. The values are those of the pair with the highest work of separation less the cost of its two cuts, which is the potential's less what the bare slabs gain in DFT. Band edges are those of the unstrained bulk crystals in HSE06, plus any spin–orbit shift from r²SCAN in VASP, lined up by the atoms' potentials in each slab's middle, and followed to the interface along any field there.", "check_against_measurements": {"summary": "The valence offsets were compared with published measurements on 103 pairs, whatever face was measured, and the conduction offsets on 40, many of them derived from measured gaps. They were 0.91 and 0.93 eV off (root mean square). Half of the valence offsets were within 0.38 eV, but 19 missed by over 1 eV, and the worst by 3.9 eV. Sorted afterwards, those with a face that is said to be made neutral by a partly filled plane, or with a warning of a field, did no better than predicting no change, and those with a gap of over 6 eV were about 1.2 eV off. The work and the dipole are unchecked. About a fifth of the library was added after this comparison: most of its magnets, ordered alloys and semimetals, every crystal of over 24 atoms, and those with Pr, Nd or a noble gas.", "properties": {"valence offset": {"bar": "missed, with a mean error in a change of 0.92 eV, against a bar of 0.35 and 1.76 for predicting no change", "least_change_taken_as_resolved": "0.95 eV"}, "conduction offset": {"bar": "missed, with a mean error in a change of 0.70 eV, against a bar of 0.35 and 1.42 for predicting no change", "least_change_taken_as_resolved": "0.95 eV"}}}, "known_limit": "Where our DFT code holds a lanthanide's 4f shell in the core, it uses pslibrary's PAW files with an added f projector. That projector was set by agreement with VASP, so a repeat in VASP isn't wholly independent.", "warnings": ["The 4f electrons of Ho are held in the core, as for a trivalent atom, by pslibrary's PAW files with an added f projector that was set by agreement with VASP.", "Nothing tests how far the two crystals would react in time, or whether this interface could be grown. Other faces, endings or oxygen contents can give very different values."], "caution": "Some of these results are doubtful; see the notes after them.", "substrate": {"formula": "Ag3PS4", "space_group": "Pmn2_1", "lattice_lengths_A": [7.557, 6.855, 6.489], "face": "(100)", "cells_in_the_ending": 1, "outer_planes_before_relaxing": "AgS, AgPS₂ at 1.7 Å", "on_the_relaxed_bare_face": "each element's outermost atom lies at a depth of 0.0 Å for S, 0.6 Å for Ag and 1.6 Å for P", "hse06_gap_eV": 2.3, "r2scan_rvv10_gap_without_spin_orbit_coupling_eV": 1.55, "spin_orbit_coupling_included": true, "bare_ionisation_energy_eV": 6.06, "bare_electron_affinity_eV": 3.76}, "film": {"formula": "KHoS2", "space_group": "R-3m", "lattice_lengths_A": [4.0, 4.0, 21.816], "face": "(0001)", "cells_in_the_ending": 2, "outer_planes_before_relaxing": "K, S₂ at 2.2 Å", "on_the_relaxed_bare_face": "each element's outermost atom lies at a depth of 0.0 Å for K, 1.8 Å for S and 3.3 Å for Ho", "note": "The lattice lengths are the unstrained crystal's, and the bare levels the strained film's.", "hse06_gap_eV": 3.18, "r2scan_rvv10_gap_without_spin_orbit_coupling_eV": 2.65, "spin_orbit_coupling_included": true, "bare_ionisation_energy_eV": 2.1, "bare_electron_affinity_eV": -1.08}, "fit": "10 cells of KHoS₂(0001) on 3 of Ag₃PS₄(100), with [1-100] along [010], in 133.4 Å² and 264 atoms; the film is strained by −1.1% and −2.7% in the plane and +1.4% along its normal", "values": {"valence_offset_eV": 0.65, "conduction_offset_eV": 1.54, "work_of_separation_J_per_m2": 0.79, "shortest_distance_across_A": 2.52, "interface_dipole_eV": -3.31, "alignment": "staggered (type II), with the lower conduction edge in Ag₃PS₄ and the higher valence edge in KHoS₂"}, "standard_errors": {}, "definitions": {"valence_offset_eV": "The film's valence edge less the substrate's.", "conduction_offset_eV": "The film's conduction edge less the substrate's.", "work_of_separation_J_per_m2": "The energy to part the interface into two relaxed slabs, with the film still strained.", "shortest_distance_across_A": "The shortest distance between an atom of the substrate and one of the film.", "interface_dipole_eV": "How far joining raises the film's levels against the substrate's, from where a common vacuum level puts them."}, "search": ["the learned potential PET-MAD, with D3's dispersion, relaxed 32 placings, and has a work of separation of 0.73 J/m² for this one", "Ag₃PS₄ ends, before relaxing and in one cell of its face, in AgS, AgPS₂ at 1.7 Å", "KHoS₂(0001) is made neutral by a partly filled outer plane, and ends, before relaxing and in 2 cells of its face, in K, S₂ at 2.2 Å", "the potential has no spin, and was given Y in place of Ho"], "other_endings": [], "bonding": "shortest distance across 2.52 Å (S–Ag, the film's atom first); contacts within 1.17 times their covalent radii and 0.7 Å of both atoms' shortest: S–Ag 4.5 per nm² at 2.52–2.63 Å, K–S 7.5 per nm² at 3.07–3.57 Å, K–Ag 3.0 per nm² at 3.40–3.73 Å, K–P 1.5 per nm² at 3.43–3.61 Å", "structure": {"cell_A": [[0.0, 6.855, 0.0], [-19.466, 0.0, 0.0], [0.0, 0.0, 60.48]], "symbols": "Ag S Ag P S S S Ag Ag S Ag P S S S Ag Ag S Ag P S S S Ag Ag S Ag P S S S Ag Ag S Ag P S S S Ag Ag S Ag P S S S Ag Ag S Ag P S S S Ag Ag S Ag P S S S Ag Ag S Ag P S S S Ag Ag S Ag P S S S Ag Ag S Ag P S S S Ag Ag S Ag P S S S Ag Ag S Ag P S S S Ag Ag S Ag P S S S Ag Ag S Ag P S S S Ag Ag S Ag P S S S Ag Ag S Ag P S S S Ag Ag S Ag P S S S Ag K S S Ho Ho S S K K S S Ho Ho S S K K S S Ho Ho S S K K S S Ho Ho S S K K S S Ho Ho S S K K S S Ho Ho S S K K S S Ho Ho S S K K S S Ho Ho S S K K S S Ho Ho S S K K S S Ho Ho S S K K S S Ho Ho S S K K S S Ho Ho S S K K S S Ho Ho S S K K S S Ho Ho S S K K S S Ho Ho S S K", "substrate_atoms": 144, "positions_from_the_learned_potential_A": [[-10.34, 2.48, 8.14], [-10.67, 4.72, 7.53], [-6.69, 0.55, 9.83], [-9.74, 5.5, 9.15], [-10.59, 0.54, 9.41], [-7.72, 5.43, 8.86], [-10.29, 4.56, 10.93], [-9.43, 2.12, 10.99], [-12.84, 4.88, 11.1], [-6.99, 2.41, 11.42], [-9.75, 5.85, 13.07], [-12.81, 1.34, 13.07], [-7.19, 6.33, 13.07], [-10.77, 1.32, 13.07], [-6.96, 2.36, 14.74], [-12.64, 4.81, 14.76], [-9.4, 2.04, 15.16], [-10.2, 4.49, 15.17], [-6.51, 1.0, 16.85], [-9.57, 5.52, 16.85], [-10.43, 0.52, 16.85], [-7.53, 5.53, 16.85], [-10.2, 4.49, 18.52], [-9.4, 2.04, 18.53], [-12.64, 4.81, 18.94], [-6.96, 2.36, 18.95], [-9.75, 5.85, 20.63], [-12.81, 1.34, 20.63], [-7.19, 6.33, 20.63], [-10.77, 1.32, 20.63], [-6.96, 2.36, 22.3], [-12.64, 4.81, 22.31], [-9.4, 2.04, 22.72], [-10.2, 4.49, 22.73], [-6.32, 0.89, 24.26], [-9.6, 5.54, 24.4], [-10.39, 0.59, 24.47], [-7.55, 5.53, 24.36], [-10.28, 4.57, 26.1], [-9.4, 2.19, 26.22], [-12.85, 4.76, 26.64], [-6.85, 2.29, 26.37], [-9.8, 6.54, 27.54], [-12.76, 1.55, 28.36], [-7.24, 6.39, 28.25], [-10.72, 1.73, 28.57], [-7.26, 2.54, 29.71], [-12.78, 3.06, 32.06], [-3.85, 2.48, 8.14], [-4.18, 4.72, 7.53], [-0.2, 0.55, 9.83], [-3.25, 5.5, 9.15], [-4.1, 0.54, 9.41], [-1.23, 5.43, 8.86], [-3.8, 4.56, 10.93], [-2.94, 2.12, 10.99], [-6.35, 4.88, 11.1], [-0.5, 2.41, 11.42], [-3.27, 5.85, 13.07], [-6.32, 1.34, 13.07], [-0.7, 6.33, 13.07], [-4.28, 1.32, 13.07], [-0.47, 2.36, 14.74], [-6.15, 4.81, 14.76], [-2.91, 2.04, 15.16], [-3.71, 4.49, 15.17], [-0.02, 1.0, 16.85], [-3.08, 5.52, 16.85], [-3.94, 0.52, 16.85], [-1.04, 5.53, 16.85], [-3.71, 4.49, 18.52], [-2.91, 2.04, 18.53], [-6.15, 4.81, 18.94], [-0.47, 2.36, 18.95], [-3.27, 5.85, 20.63], [-6.32, 1.34, 20.63], [-0.7, 6.33, 20.63], [-4.28, 1.32, 20.63], [-0.47, 2.36, 22.3], [-6.15, 4.81, 22.31], [-2.91, 2.04, 22.72], [-3.71, 4.49, 22.73], [-19.35, 0.83, 24.24], [-3.03, 5.46, 24.4], [-3.8, 0.52, 24.52], [-0.99, 5.41, 24.46], [-3.75, 4.36, 26.03], [-2.91, 1.93, 26.47], [-6.24, 4.87, 26.37], [-0.39, 2.11, 26.53], [-3.66, 6.17, 27.64], [-6.43, 1.47, 28.2], [-0.93, 6.16, 28.13], [-4.38, 1.42, 28.61], [-0.79, 1.97, 29.93], [-5.84, 4.48, 29.11], [-16.83, 2.48, 8.14], [-17.16, 4.72, 7.53], [-13.18, 0.55, 9.83], [-16.23, 5.5, 9.15], [-17.08, 0.54, 9.41], [-14.21, 5.43, 8.86], [-16.78, 4.56, 10.93], [-15.92, 2.12, 10.99], [-19.33, 4.88, 11.1], [-13.48, 2.41, 11.42], [-16.24, 5.85, 13.07], [-19.3, 1.34, 13.07], [-13.68, 6.33, 13.07], [-17.26, 1.32, 13.07], [-13.45, 2.36, 14.74], [-19.13, 4.81, 14.76], [-15.88, 2.04, 15.16], [-16.69, 4.49, 15.17], [-13.0, 1.0, 16.85], [-16.06, 5.52, 16.85], [-16.92, 0.52, 16.85], [-14.02, 5.53, 16.85], [-16.69, 4.49, 18.52], [-15.88, 2.04, 18.53], [-19.13, 4.81, 18.94], [-13.45, 2.36, 18.95], [-16.24, 5.85, 20.63], [-19.3, 1.34, 20.63], [-13.68, 6.33, 20.63], [-17.26, 1.32, 20.63], [-13.45, 2.36, 22.3], [-19.13, 4.81, 22.31], [-15.88, 2.04, 22.72], [-16.69, 4.49, 22.73], [-12.95, 0.91, 24.32], [-16.04, 5.48, 24.42], [-16.81, 0.54, 24.52], [-14.0, 5.46, 24.45], [-16.7, 4.44, 26.12], [-15.95, 1.91, 26.55], [-19.15, 4.61, 26.55], [-13.42, 2.23, 26.51], [-15.44, 6.03, 27.57], [-19.37, 1.14, 28.28], [-13.22, 6.36, 28.61], [-17.35, 0.99, 28.54], [-13.72, 2.66, 29.74], [-0.56, 4.23, 29.4], [-6.94, 6.5, 52.95], [-6.94, 4.26, 51.05], [-5.0, 0.83, 51.08], [-6.94, 2.0, 49.56], [-5.0, 5.39, 49.53], [-6.94, 6.57, 48.02], [-5.0, 3.12, 48.01], [-5.0, 0.86, 45.87], [-6.94, 4.28, 45.87], [-5.0, 5.42, 43.68], [-6.94, 1.99, 43.68], [-5.0, 3.14, 42.18], [-6.94, 6.57, 42.18], [-5.0, 0.86, 40.67], [-6.94, 4.29, 40.67], [-6.94, 2.0, 38.49], [-5.0, 5.43, 38.49], [-6.95, 6.58, 36.39], [-4.99, 3.19, 36.38], [-6.93, 4.31, 34.79], [-4.98, 0.9, 34.84], [-6.95, 2.05, 33.41], [-4.99, 5.48, 33.3], [-6.96, 6.74, 31.4], [-10.83, 6.5, 52.95], [-10.84, 4.26, 51.05], [-8.89, 0.83, 51.08], [-10.84, 2.0, 49.56], [-8.89, 5.39, 49.53], [-10.84, 6.57, 48.02], [-8.89, 3.12, 48.01], [-8.89, 0.86, 45.87], [-10.84, 4.28, 45.87], [-8.89, 5.42, 43.68], [-10.84, 1.99, 43.68], [-8.89, 3.14, 42.18], [-10.84, 6.57, 42.18], [-8.89, 0.86, 40.67], [-10.84, 4.29, 40.67], [-10.84, 2.0, 38.49], [-8.89, 5.43, 38.49], [-10.85, 6.56, 36.36], [-8.91, 3.17, 36.37], [-10.82, 4.29, 34.78], [-8.87, 0.88, 34.85], [-10.83, 2.0, 33.29], [-8.91, 5.48, 33.31], [-10.88, 6.58, 31.14], [-14.73, 6.5, 52.95], [-14.73, 4.26, 51.05], [-12.78, 0.83, 51.08], [-14.73, 2.0, 49.56], [-12.79, 5.39, 49.53], [-14.73, 6.57, 48.02], [-12.78, 3.12, 48.01], [-12.78, 0.86, 45.87], [-14.73, 4.28, 45.87], [-12.78, 5.42, 43.68], [-14.73, 1.99, 43.68], [-12.78, 3.14, 42.18], [-14.73, 6.57, 42.18], [-12.78, 0.86, 40.67], [-14.73, 4.29, 40.67], [-14.73, 2.0, 38.49], [-12.78, 5.43, 38.49], [-14.7, 6.57, 36.4], [-12.77, 3.15, 36.35], [-14.75, 4.3, 34.84], [-12.78, 0.87, 34.84], [-14.76, 2.02, 33.4], [-12.81, 5.44, 33.25], [-14.88, 6.79, 31.21], [-18.62, 6.5, 52.95], [-18.62, 4.26, 51.05], [-16.68, 0.83, 51.08], [-18.62, 2.0, 49.56], [-16.68, 5.39, 49.53], [-18.62, 6.57, 48.02], [-16.68, 3.12, 48.01], [-16.68, 0.86, 45.87], [-18.62, 4.28, 45.87], [-16.68, 5.42, 43.68], [-18.62, 1.99, 43.68], [-16.68, 3.14, 42.18], [-18.62, 6.57, 42.18], [-16.68, 0.86, 40.67], [-18.62, 4.29, 40.67], [-18.62, 2.0, 38.49], [-16.68, 5.43, 38.49], [-18.63, 6.56, 36.4], [-16.67, 3.17, 36.41], [-18.63, 4.28, 34.8], [-16.71, 0.87, 34.9], [-18.59, 2.02, 33.39], [-16.65, 5.47, 33.37], [-18.52, 6.64, 31.36], [-3.05, 6.5, 52.95], [-3.05, 4.26, 51.05], [-1.1, 0.83, 51.08], [-3.05, 2.0, 49.56], [-1.11, 5.39, 49.53], [-3.05, 6.57, 48.02], [-1.1, 3.12, 48.01], [-1.1, 0.86, 45.87], [-3.05, 4.28, 45.87], [-1.1, 5.42, 43.68], [-3.05, 1.99, 43.68], [-1.1, 3.14, 42.18], [-3.05, 6.57, 42.18], [-1.1, 0.86, 40.67], [-3.05, 4.29, 40.67], [-3.05, 2.0, 38.49], [-1.1, 5.43, 38.49], [-3.05, 6.57, 36.38], [-1.11, 3.17, 36.37], [-3.05, 4.29, 34.77], [-1.11, 0.89, 34.83], [-3.04, 2.03, 33.34], [-1.09, 5.47, 33.3], [-3.0, 6.71, 31.22]], "relaxed_positions_A": [[-10.34, 2.48, 8.14], [-10.67, 4.72, 7.53], [-6.69, 0.55, 9.83], [-9.74, 5.5, 9.15], [-10.59, 0.54, 9.41], [-7.72, 5.43, 8.86], [-10.29, 4.56, 10.93], [-9.43, 2.12, 10.99], [-12.84, 4.88, 11.1], [-6.99, 2.41, 11.42], [-9.75, 5.85, 13.07], [-12.81, 1.34, 13.07], [-7.19, 6.33, 13.07], [-10.77, 1.32, 13.07], [-6.96, 2.36, 14.74], [-12.64, 4.81, 14.76], [-9.4, 2.04, 15.16], [-10.2, 4.49, 15.17], [-6.51, 1.0, 16.85], [-9.57, 5.52, 16.85], [-10.43, 0.52, 16.85], [-7.53, 5.53, 16.85], [-10.2, 4.49, 18.52], [-9.4, 2.04, 18.53], [-12.64, 4.81, 18.94], [-6.96, 2.36, 18.95], [-9.75, 5.85, 20.63], [-12.81, 1.34, 20.63], [-7.19, 6.33, 20.63], [-10.77, 1.32, 20.63], [-6.96, 2.36, 22.3], [-12.64, 4.81, 22.31], [-9.4, 2.04, 22.72], [-10.2, 4.49, 22.73], [-6.31, 0.86, 24.24], [-9.6, 5.53, 24.4], [-10.39, 0.59, 24.46], [-7.55, 5.52, 24.37], [-10.29, 4.56, 26.09], [-9.47, 2.17, 26.3], [-12.85, 4.76, 26.64], [-6.93, 2.19, 26.32], [-9.71, 6.49, 27.58], [-12.85, 1.51, 28.31], [-7.16, 6.24, 28.21], [-10.78, 1.64, 28.54], [-7.39, 2.33, 29.63], [-12.77, 3.07, 32.05], [-3.85, 2.48, 8.14], [-4.18, 4.72, 7.53], [-0.2, 0.55, 9.83], [-3.25, 5.5, 9.15], [-4.1, 0.54, 9.41], [-1.23, 5.43, 8.86], [-3.8, 4.56, 10.93], [-2.94, 2.12, 10.99], [-6.35, 4.88, 11.1], [-0.5, 2.41, 11.42], [-3.27, 5.85, 13.07], [-6.32, 1.34, 13.07], [-0.7, 6.33, 13.07], [-4.28, 1.32, 13.07], [-0.47, 2.36, 14.74], [-6.15, 4.81, 14.76], [-2.91, 2.04, 15.16], [-3.71, 4.49, 15.17], [-0.02, 1.0, 16.85], [-3.08, 5.52, 16.85], [-3.94, 0.52, 16.85], [-1.04, 5.53, 16.85], [-3.71, 4.49, 18.52], [-2.91, 2.04, 18.53], [-6.15, 4.81, 18.94], [-0.47, 2.36, 18.95], [-3.27, 5.85, 20.63], [-6.32, 1.34, 20.63], [-0.7, 6.33, 20.63], [-4.28, 1.32, 20.63], [-0.47, 2.36, 22.3], [-6.15, 4.81, 22.31], [-2.91, 2.04, 22.72], [-3.71, 4.49, 22.73], [-19.32, 0.81, 24.25], [-3.05, 5.49, 24.41], [-3.81, 0.56, 24.5], [-1.01, 5.42, 24.47], [-3.77, 4.5, 26.09], [-2.9, 2.13, 26.37], [-6.27, 4.69, 26.36], [-0.38, 2.14, 26.4], [-3.04, 6.39, 27.61], [-6.42, 1.36, 28.15], [-0.66, 6.18, 28.41], [-4.39, 1.46, 28.5], [-1.05, 2.39, 29.6], [-6.0, 4.28, 29.17], [-16.83, 2.48, 8.14], [-17.16, 4.72, 7.53], [-13.18, 0.55, 9.83], [-16.23, 5.5, 9.15], [-17.08, 0.54, 9.41], [-14.21, 5.43, 8.86], [-16.78, 4.56, 10.93], [-15.92, 2.12, 10.99], [-19.33, 4.88, 11.1], [-13.48, 2.41, 11.42], [-16.24, 5.85, 13.07], [-19.3, 1.34, 13.07], [-13.68, 6.33, 13.07], [-17.26, 1.32, 13.07], [-13.45, 2.36, 14.74], [-19.13, 4.81, 14.76], [-15.88, 2.04, 15.16], [-16.69, 4.49, 15.17], [-13.0, 1.0, 16.85], [-16.06, 5.52, 16.85], [-16.92, 0.52, 16.85], [-14.02, 5.53, 16.85], [-16.69, 4.49, 18.52], [-15.88, 2.04, 18.53], [-19.13, 4.81, 18.94], [-13.45, 2.36, 18.95], [-16.24, 5.85, 20.63], [-19.3, 1.34, 20.63], [-13.68, 6.33, 20.63], [-17.26, 1.32, 20.63], [-13.45, 2.36, 22.3], [-19.13, 4.81, 22.31], [-15.88, 2.04, 22.72], [-16.69, 4.49, 22.73], [-12.96, 0.92, 24.36], [-16.05, 5.51, 24.43], [-16.79, 0.58, 24.52], [-14.0, 5.46, 24.44], [-16.75, 4.56, 26.13], [-16.0, 2.14, 26.54], [-19.26, 4.64, 26.65], [-13.44, 2.27, 26.46], [-15.84, 6.38, 27.68], [-19.46, 1.31, 28.28], [-13.42, 6.35, 28.48], [-17.4, 1.35, 28.62], [-13.75, 2.62, 29.72], [-0.96, 3.13, 32.1], [-6.93, 6.49, 52.9], [-6.93, 4.24, 51.0], [-4.98, 0.82, 51.02], [-6.93, 1.99, 49.51], [-4.99, 5.38, 49.47], [-6.93, 6.56, 47.96], [-4.98, 3.1, 47.96], [-4.98, 0.84, 45.81], [-6.93, 4.27, 45.81], [-4.98, 5.41, 43.63], [-6.93, 1.98, 43.63], [-4.98, 3.13, 42.12], [-6.93, 6.56, 42.12], [-4.98, 0.85, 40.62], [-6.93, 4.28, 40.62], [-6.93, 1.99, 38.44], [-4.98, 5.41, 38.44], [-6.92, 6.57, 36.26], [-4.97, 3.17, 36.25], [-6.93, 4.29, 34.71], [-5.0, 0.89, 34.75], [-6.93, 2.04, 33.32], [-4.95, 5.47, 33.21], [-6.97, 6.68, 31.37], [-10.82, 6.49, 52.9], [-10.82, 4.24, 51.0], [-8.88, 0.82, 51.02], [-10.83, 1.99, 49.51], [-8.88, 5.38, 49.47], [-10.82, 6.56, 47.96], [-8.88, 3.1, 47.96], [-8.88, 0.84, 45.81], [-10.82, 4.27, 45.81], [-8.88, 5.41, 43.63], [-10.82, 1.98, 43.63], [-8.88, 3.13, 42.12], [-10.82, 6.56, 42.12], [-8.88, 0.85, 40.62], [-10.82, 4.28, 40.62], [-10.82, 1.99, 38.44], [-8.88, 5.41, 38.44], [-10.83, 6.56, 36.26], [-8.88, 3.17, 36.26], [-10.81, 4.29, 34.73], [-8.86, 0.88, 34.78], [-10.81, 1.99, 33.23], [-8.91, 5.46, 33.26], [-10.88, 6.55, 31.13], [-14.72, 6.49, 52.9], [-14.72, 4.24, 51.0], [-12.77, 0.82, 51.02], [-14.72, 1.99, 49.51], [-12.77, 5.38, 49.47], [-14.72, 6.56, 47.96], [-12.77, 3.1, 47.96], [-12.77, 0.84, 45.81], [-14.72, 4.27, 45.81], [-12.77, 5.41, 43.63], [-14.72, 1.98, 43.63], [-12.77, 3.13, 42.12], [-14.72, 6.56, 42.12], [-12.77, 0.85, 40.62], [-14.72, 4.28, 40.62], [-14.72, 1.99, 38.44], [-12.77, 5.41, 38.44], [-14.7, 6.55, 36.29], [-12.76, 3.14, 36.25], [-14.74, 4.28, 34.76], [-12.76, 0.87, 34.78], [-14.76, 2.0, 33.34], [-12.81, 5.44, 33.2], [-14.85, 6.75, 31.21], [-18.61, 6.49, 52.9], [-18.61, 4.24, 51.0], [-16.66, 0.82, 51.02], [-18.61, 1.99, 49.51], [-16.67, 5.38, 49.47], [-18.61, 6.56, 47.96], [-16.66, 3.1, 47.96], [-16.66, 0.84, 45.81], [-18.61, 4.27, 45.81], [-16.66, 5.41, 43.63], [-18.61, 1.98, 43.63], [-16.66, 3.13, 42.12], [-18.61, 6.56, 42.12], [-16.66, 0.85, 40.62], [-18.61, 4.28, 40.62], [-18.61, 1.99, 38.44], [-16.66, 5.41, 38.44], [-18.63, 6.55, 36.28], [-16.67, 3.15, 36.3], [-18.59, 4.28, 34.76], [-16.66, 0.84, 34.84], [-18.54, 1.98, 33.31], [-16.67, 5.46, 33.3], [-18.56, 6.6, 31.2], [-3.04, 6.49, 52.9], [-3.04, 4.24, 51.0], [-1.09, 0.82, 51.02], [-3.04, 1.99, 49.51], [-1.09, 5.38, 49.47], [-3.04, 6.56, 47.96], [-1.09, 3.1, 47.96], [-1.09, 0.84, 45.81], [-3.04, 4.27, 45.81], [-1.09, 5.41, 43.63], [-3.04, 1.98, 43.63], [-1.09, 3.13, 42.12], [-3.04, 6.56, 42.12], [-1.09, 0.85, 40.62], [-3.04, 4.28, 40.62], [-3.04, 1.99, 38.44], [-1.09, 5.41, 38.44], [-3.03, 6.57, 36.25], [-1.1, 3.15, 36.24], [-3.06, 4.3, 34.72], [-1.09, 0.89, 34.78], [-3.02, 2.03, 33.24], [-1.08, 5.46, 33.2], [-2.94, 6.76, 31.09]], "largest_force_eV_per_A": 0.054}, "notes_on_the_results": {"warnings": ["Alone, the slab of KHoS₂ has states deep in its gap, as a face that isn't fully reconstructed does. Its bare levels, the dipole and the work may therefore be far from a real surface's, and so may the line-up where the crystals hardly bond.", "The joined cell has rearranged, moving an atom of Ag in Ag₃PS₄ by 3.1 Å, and another search could end elsewhere.", "The crystals have begun to react or mix, and the values include that. These atoms have lost at least half of their shortest bonds to their own crystal, and are bonded to the other: 2 Ag of Ag₃PS₄ (from S to S)."]}, "run_times": ["structure search with the learned potential PET-MAD and D3 (264 atoms): 609 s on 16 vCPUs (Intel Xeon).", "r²SCAN+rVV10 potentials and edges of a bulk crystal in our DFT code, 2 runs (4 to 16 atoms): 6 to 18 s each on 16 vCPUs (AMD EPYC, Intel Xeon).", "HSE06 band edges of a bulk crystal in our DFT code (16 atoms): 8 s on 16 vCPUs (AMD EPYC).", "HSE06 band edges of a bulk crystal in our DFT code (4 atoms): 18 s on 16 vCPUs (AMD EPYC).", "r²SCAN+rVV10 relaxation of a slab in our DFT code, 5 runs (120 to 264 atoms): 153 to 5,223 s each on 16 vCPUs (AMD EPYC, Intel Xeon).", "r²SCAN+rVV10 single point of a slab in our DFT code (264 atoms): 706 s on 60 vCPUs (Intel Xeon).", "r²SCAN+rVV10 single point of a slab in our DFT code, 2 runs (120 to 144 atoms): 205 to 213 s each on 16 vCPUs (AMD EPYC, Intel Xeon)."]}